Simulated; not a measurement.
{"material": "F-43m GaSb(110) on Fddd Sc₂Se₃(001)", "family": "junctions of semiconductors and insulators", "design": {"substrate": "Sc2Se3", "film": "GaSb", "fit": 1}, "method": "One abrupt interface between two stoichiometric slabs in vacuum, at 0 K, with the film strained to the substrate. Indices are on the axes of each space group's standard setting. Each crystal was relaxed beforehand in r²SCAN+rVV10 in VASP. The learned potential PET-MAD ranked its faces and endings, and with D3 chose the arrangement, and but for magnetic metals and some other magnets set the film's thinning and inner displacements and each slab's far face, which DFT holds as they are. r²SCAN+rVV10 in our DFT code (PAW, 480 eV, dipole correction) relaxed up to 6 Å on each side of the interface, and the same atoms of each slab alone, for up to three pairs of endings. The values are those of the pair with the highest work of separation less the cost of its two cuts, which is the potential's less what the bare slabs gain in DFT. Band edges are those of the unstrained bulk crystals in HSE06, plus any spin–orbit shift from r²SCAN in VASP, lined up by the atoms' potentials in each slab's middle, and followed to the interface along any field there.", "check_against_measurements": {"summary": "The valence offsets were compared with published measurements on 103 pairs, whatever face was measured, and the conduction offsets on 40, many of them derived from measured gaps. They were 0.91 and 0.93 eV off (root mean square). Half of the valence offsets were within 0.38 eV, but 19 missed by over 1 eV, and the worst by 3.9 eV. Sorted afterwards, those with a face that is said to be made neutral by a partly filled plane, or with a warning of a field, did no better than predicting no change, and those with a gap of over 6 eV were about 1.2 eV off. The work and the dipole are unchecked. About a fifth of the library was added after this comparison: most of its magnets, ordered alloys and semimetals, every crystal of over 24 atoms, and those with Pr, Nd or a noble gas.", "properties": {"valence offset": {"bar": "missed, with a mean error in a change of 0.92 eV, against a bar of 0.35 and 1.76 for predicting no change", "least_change_taken_as_resolved": "0.95 eV"}, "conduction offset": {"bar": "missed, with a mean error in a change of 0.70 eV, against a bar of 0.35 and 1.42 for predicting no change", "least_change_taken_as_resolved": "0.95 eV"}}}, "known_limit": "Our DFT code often warns that a k-mesh, which is shifted off Γ, lacks the crystal's symmetry. For 107 bulk crystals with that warning, the HSE06 gaps were within 0.1 eV of VASP's. Its effect on the slabs is untested.", "warnings": ["Nothing tests how far the two crystals would react in time, or whether this interface could be grown. Other faces, endings or oxygen contents can give very different values."], "substrate": {"formula": "Sc2Se3", "space_group": "Fddd", "lattice_lengths_A": [7.689, 10.84, 23.003], "face": "(001)", "cells_in_the_ending": 1, "outer_planes_before_relaxing": "ScSe₂, Sc₂Se₂ at 1.9 Å", "on_the_relaxed_bare_face": "each element's outermost atom lies at a depth of 0.0 Å for Se and 0.4 Å for Sc", "hse06_gap_eV": 1.25, "r2scan_rvv10_gap_without_spin_orbit_coupling_eV": 0.9, "spin_orbit_coupling_included": true, "bare_ionisation_energy_eV": 5.46, "bare_electron_affinity_eV": 4.21}, "film": {"formula": "GaSb", "space_group": "F-43m", "lattice_lengths_A": [6.11, 6.11, 6.11], "face": "(110)", "cells_in_the_ending": 1, "outer_planes_before_relaxing": "GaSb, GaSb at 2.2 Å", "on_the_relaxed_bare_face": "each element's outermost atom lies at a depth of 0.0 Å for Sb and 0.7 Å for Ga", "note": "The lattice lengths are the unstrained crystal's, and the bare levels the strained film's.", "hse06_gap_eV": 0.61, "r2scan_rvv10_gap_without_spin_orbit_coupling_eV": 0.49, "spin_orbit_coupling_included": true, "bare_ionisation_energy_eV": 4.64, "bare_electron_affinity_eV": 4.03}, "fit": "3 cells of GaSb(110) on 2 of Sc₂Se₃(001), with [1-1-2] along [100], in 83.3 Å² and 146 atoms; the film is strained by +2.8% and +2.4% in the plane and −1.3% along its normal", "values": {"valence_offset_eV": 1.0, "conduction_offset_eV": 0.37, "work_of_separation_J_per_m2": 0.3, "shortest_distance_across_A": 2.58, "interface_dipole_eV": 0.19, "alignment": "staggered (type II), with the lower conduction edge in Sc₂Se₃ and the higher valence edge in GaSb"}, "standard_errors": {}, "definitions": {"valence_offset_eV": "The film's valence edge less the substrate's.", "conduction_offset_eV": "The film's conduction edge less the substrate's.", "work_of_separation_J_per_m2": "The energy to part the interface into two relaxed slabs, with the film still strained.", "shortest_distance_across_A": "The shortest distance between an atom of the substrate and one of the film.", "interface_dipole_eV": "How far joining raises the film's levels against the substrate's, from where a common vacuum level puts them."}, "search": ["the learned potential PET-MAD, with D3's dispersion, relaxed 32 placings, and has a work of separation of 0.38 J/m² for this one", "Sc₂Se₃ ends, before relaxing and in one cell of its face, in ScSe₂, Sc₂Se₂ at 1.9 Å", "GaSb ends, before relaxing and in one cell of its face, in GaSb, GaSb at 2.2 Å"], "other_endings": [], "bonding": "shortest distance across 2.58 Å (Ga–Se, the film's atom first); contacts within 1.17 times their covalent radii and 0.7 Å of both atoms' shortest: Ga–Se 2.4 per nm² at 2.58–2.80 Å, Sb–Sc 2.4 per nm² at 2.97–3.11 Å", "structure": {"cell_A": [[-4.448, 6.271, 0.0], [-8.842, -6.271, 0.0], [0.0, 0.0, 60.48]], "symbols": "Sc Se Se Sc Se Se Sc Se Se Sc Sc Se Se Sc Se Se Sc Se Se Sc Sc Se Se Sc Se Se Sc Se Se Sc Sc Se Se Sc Se Se Sc Se Se Sc Sc Se Se Sc Se Se Sc Se Se Sc Sc Se Se Sc Se Se Sc Se Se Sc Sc Se Se Sc Se Se Sc Se Se Sc Sc Se Se Sc Se Se Sc Se Se Sc Ga Sb Ga Sb Ga Sb Ga Sb Ga Sb Ga Sb Ga Sb Ga Sb Ga Sb Ga Sb Ga Sb Ga Sb Ga Sb Ga Sb Ga Sb Ga Sb Ga Sb Ga Sb Ga Sb Ga Sb Ga Sb Ga Sb Ga Sb Ga Sb Ga Sb Ga Sb Ga Sb Ga Sb Ga Sb Ga Sb Ga Sb Ga Sb Ga Sb", "substrate_atoms": 80, "positions_from_the_learned_potential_A": [[-11.07, -3.13, 8.2], [-8.99, -1.66, 7.83], [-4.3, 1.65, 7.83], [-7.75, -3.13, 9.69], [-1.09, 1.52, 9.84], [-12.2, -1.52, 9.84], [-9.97, 0.01, 9.7], [-4.42, 1.61, 11.65], [-8.87, -1.61, 11.65], [-2.23, 3.14, 11.74], [-5.55, 3.14, 13.59], [-3.33, 4.67, 13.62], [-9.96, -4.67, 13.62], [-0.0, 0.0, 15.48], [-8.84, -1.58, 15.5], [-4.45, 1.58, 15.5], [-2.22, 3.14, 15.53], [-9.92, -4.72, 17.39], [-3.37, 4.72, 17.39], [-5.55, 3.14, 17.41], [-6.64, -0.0, 19.35], [-4.47, 1.58, 19.37], [-8.82, -1.58, 19.37], [-3.32, 0.0, 21.23], [-3.35, 4.72, 21.26], [-1.1, 1.55, 21.26], [-5.55, 3.14, 21.28], [-8.86, -1.53, 23.14], [-4.43, 1.53, 23.14], [-6.64, -0.0, 23.17], [-3.33, 0.0, 25.01], [-1.11, 1.57, 25.16], [-12.21, -1.52, 25.2], [-2.25, 3.1, 27.02], [-4.45, 1.58, 26.98], [-8.84, -1.64, 26.93], [-8.87, -6.2, 27.05], [-12.02, -1.39, 28.91], [-1.39, 1.46, 29.04], [-3.48, -0.18, 28.7], [-4.42, -3.13, 8.2], [-2.35, -1.66, 7.83], [-10.95, 1.65, 7.83], [-5.55, 3.14, 9.69], [-7.74, 1.52, 9.84], [-5.56, -1.52, 9.84], [-3.32, 0.01, 9.7], [-6.62, -4.67, 11.65], [-6.67, 4.67, 11.65], [-4.42, -3.14, 11.74], [-7.74, -3.14, 13.59], [-5.53, -1.6, 13.62], [-7.76, 1.6, 13.62], [-6.65, 0.0, 15.48], [-6.65, 4.69, 15.5], [-6.64, -4.69, 15.5], [-8.87, 3.14, 15.53], [-7.72, 1.55, 17.39], [-5.57, -1.55, 17.39], [-7.74, -3.14, 17.41], [0.0, 0.0, 19.35], [-6.66, -4.69, 19.37], [-6.63, 4.69, 19.37], [-9.97, 0.0, 21.23], [-5.54, -1.55, 21.26], [-7.75, 1.55, 21.26], [-7.74, -3.14, 21.28], [-2.21, -1.53, 23.14], [-11.08, 1.53, 23.14], [-0.0, -0.0, 23.17], [-9.98, -0.01, 25.04], [-7.79, 1.55, 25.06], [-5.49, -1.57, 25.03], [-8.85, 3.11, 26.93], [-11.0, 1.5, 27.11], [-6.64, 4.68, 26.98], [-6.61, -0.01, 26.88], [-5.64, -1.64, 28.62], [-7.66, 1.56, 28.93], [-9.67, -0.11, 28.8], [-6.07, -3.12, 51.9], [-3.85, -1.85, 52.65], [-3.85, -0.46, 50.37], [-6.07, 1.07, 50.28], [-6.08, 2.71, 48.16], [-3.85, -2.02, 48.18], [-3.86, -0.44, 46.03], [-1.64, 1.1, 46.03], [-6.08, 2.7, 43.9], [-3.85, -2.04, 43.9], [-3.86, -0.44, 41.77], [-1.64, 1.1, 41.77], [-6.08, 2.7, 39.64], [-3.85, -2.04, 39.64], [-3.86, -0.44, 37.5], [-1.64, 1.1, 37.5], [-6.08, 2.7, 35.36], [-3.87, -2.08, 35.44], [-3.81, -0.38, 33.46], [-1.56, 1.03, 33.35], [-6.39, 2.6, 31.08], [-3.68, -1.7, 31.25], [-10.5, -3.12, 51.9], [-8.28, -1.85, 52.65], [-8.28, -0.46, 50.37], [-10.5, 1.07, 50.28], [-6.06, -3.56, 48.16], [-8.28, -2.02, 48.18], [-8.29, -0.44, 46.03], [-6.07, 1.1, 46.03], [-6.06, -3.57, 43.9], [-8.28, -2.04, 43.9], [-8.29, -0.44, 41.77], [-6.07, 1.1, 41.77], [-6.06, -3.57, 39.64], [-8.28, -2.04, 39.64], [-8.29, -0.44, 37.5], [-6.07, 1.1, 37.5], [-6.11, -3.61, 35.33], [-8.28, -2.01, 35.38], [-8.36, -0.43, 33.25], [-6.1, 1.05, 33.24], [-6.05, -2.95, 31.33], [-8.45, -1.81, 31.0], [-6.09, 3.15, 51.9], [-3.87, 4.42, 52.65], [-12.71, -0.46, 50.37], [-1.64, 1.07, 50.28], [-10.49, -3.56, 48.16], [-3.87, 4.26, 48.18], [-12.72, -0.44, 46.03], [-10.5, 1.1, 46.03], [-10.49, -3.57, 43.9], [-3.87, 4.24, 43.9], [-12.72, -0.44, 41.77], [-10.5, 1.1, 41.77], [-10.49, -3.57, 39.64], [-3.87, 4.24, 39.64], [-12.72, -0.44, 37.5], [-10.5, 1.1, 37.5], [-10.45, -3.56, 35.41], [-3.84, 4.22, 35.34], [-12.66, -0.49, 33.18], [-10.53, 1.17, 33.06], [-10.33, -3.64, 31.29], [-3.91, 3.85, 31.21]], "relaxed_positions_A": [[-11.07, -3.13, 8.2], [-8.99, -1.66, 7.83], [-4.3, 1.65, 7.83], [-7.75, -3.13, 9.69], [-1.09, 1.52, 9.84], [-12.2, -1.52, 9.84], [-9.97, 0.01, 9.7], [-4.42, 1.61, 11.65], [-8.87, -1.61, 11.65], [-2.23, 3.14, 11.74], [-5.55, 3.14, 13.59], [-3.33, 4.67, 13.62], [-9.96, -4.67, 13.62], [0.0, 0.0, 15.48], [-8.84, -1.58, 15.5], [-4.45, 1.58, 15.5], [-2.22, 3.14, 15.53], [-9.92, -4.72, 17.39], [-3.37, 4.72, 17.39], [-5.55, 3.14, 17.41], [-6.64, 0.0, 19.35], [-4.47, 1.58, 19.37], [-8.82, -1.58, 19.37], [-3.32, 0.0, 21.23], [-3.35, 4.72, 21.26], [-1.1, 1.55, 21.26], [-5.55, 3.14, 21.28], [-8.86, -1.53, 23.14], [-4.43, 1.53, 23.14], [-6.64, 0.0, 23.17], [-3.32, 0.0, 25.06], [-1.11, 1.53, 25.18], [-12.21, -1.53, 25.15], [-2.27, 3.13, 27.04], [-4.46, 1.57, 27.0], [-8.84, -1.65, 26.89], [-8.8, -6.26, 27.1], [-12.03, -1.47, 28.93], [-1.35, 1.49, 29.07], [-3.45, -0.13, 28.75], [-4.42, -3.13, 8.2], [-2.35, -1.66, 7.83], [-10.95, 1.65, 7.83], [-5.55, 3.14, 9.69], [-7.74, 1.52, 9.84], [-5.56, -1.52, 9.84], [-3.32, 0.01, 9.7], [-6.62, -4.67, 11.65], [-6.67, 4.67, 11.65], [-4.42, -3.14, 11.74], [-7.74, -3.14, 13.59], [-5.53, -1.6, 13.62], [-7.76, 1.6, 13.62], [-6.65, 0.0, 15.48], [-6.65, 4.69, 15.5], [-6.64, -4.69, 15.5], [-8.87, 3.14, 15.53], [-7.72, 1.55, 17.39], [-5.57, -1.55, 17.39], [-7.74, -3.14, 17.41], [0.0, 0.0, 19.35], [-6.66, -4.69, 19.37], [-6.63, 4.69, 19.37], [-9.97, 0.0, 21.23], [-5.54, -1.55, 21.26], [-7.75, 1.55, 21.26], [-7.74, -3.14, 21.28], [-2.21, -1.53, 23.14], [-11.08, 1.53, 23.14], [0.0, 0.0, 23.17], [-9.99, -0.02, 25.05], [-7.8, 1.54, 25.03], [-5.5, -1.54, 25.02], [-8.88, 3.09, 26.93], [-11.03, 1.51, 27.05], [-6.66, 4.69, 27.01], [-6.64, 0.0, 26.91], [-5.63, -1.62, 28.65], [-7.77, 1.54, 28.85], [-9.77, -0.15, 28.75], [-6.01, -3.06, 51.92], [-3.79, -1.79, 52.67], [-3.79, -0.4, 50.39], [-6.01, 1.14, 50.3], [-6.02, 2.77, 48.18], [-3.79, -1.95, 48.2], [-3.8, -0.38, 46.05], [-1.59, 1.16, 46.05], [-6.02, 2.76, 43.92], [-3.79, -1.97, 43.92], [-3.8, -0.38, 41.79], [-1.59, 1.16, 41.79], [-6.02, 2.76, 39.66], [-3.79, -1.97, 39.66], [-3.8, -0.38, 37.53], [-1.59, 1.16, 37.53], [-6.0, 2.76, 35.38], [-3.79, -2.02, 35.47], [-3.74, -0.33, 33.46], [-1.47, 1.05, 33.39], [-6.23, 2.55, 30.95], [-3.57, -1.71, 31.27], [-10.44, -3.06, 51.92], [-8.22, -1.79, 52.67], [-8.22, -0.4, 50.39], [-10.44, 1.14, 50.3], [-6.0, -3.5, 48.18], [-8.22, -1.95, 48.2], [-8.23, -0.38, 46.05], [-6.02, 1.16, 46.05], [-6.0, -3.51, 43.92], [-8.22, -1.97, 43.92], [-8.23, -0.38, 41.79], [-6.02, 1.16, 41.79], [-6.0, -3.51, 39.66], [-8.22, -1.97, 39.66], [-8.23, -0.38, 37.53], [-6.02, 1.16, 37.53], [-6.04, -3.52, 35.36], [-8.24, -1.94, 35.39], [-8.25, -0.33, 33.27], [-6.0, 1.13, 33.27], [-5.98, -2.81, 31.4], [-8.41, -1.75, 31.03], [-6.03, 3.21, 51.92], [-3.81, 4.48, 52.67], [-12.65, -0.4, 50.39], [-1.58, 1.14, 50.3], [-10.43, -3.5, 48.18], [-3.81, 4.32, 48.2], [-12.66, -0.38, 46.05], [-10.45, 1.16, 46.05], [-10.43, -3.51, 43.92], [-3.81, 4.3, 43.92], [-12.66, -0.38, 41.79], [-10.45, 1.16, 41.79], [-10.43, -3.51, 39.66], [-3.81, 4.3, 39.66], [-12.66, -0.38, 37.53], [-10.45, 1.16, 37.53], [-10.39, -3.51, 35.42], [-3.77, 4.29, 35.36], [-12.53, -0.39, 33.18], [-10.42, 1.28, 33.09], [-10.29, -3.58, 31.35], [-3.91, 3.66, 31.74]], "largest_force_eV_per_A": 0.065}, "run_times": ["structure search with the learned potential PET-MAD and D3 (146 atoms): 216 s on 16 vCPUs (AMD EPYC).", "r²SCAN+rVV10 potentials and edges of a bulk crystal in our DFT code, 2 runs (2 to 20 atoms): 4 to 9 s each on 16 vCPUs (AMD EPYC).", "HSE06 band edges of a bulk crystal in our DFT code (20 atoms): 35 s on 60 vCPUs (AMD EPYC).", "HSE06 band edges of a bulk crystal in our DFT code (2 atoms): 8 s on 16 vCPUs (AMD EPYC).", "r²SCAN+rVV10 relaxation of a slab in our DFT code, 3 runs (66 to 146 atoms): 59 to 740 s each on 16 vCPUs (AMD EPYC).", "r²SCAN+rVV10 single point of a slab in our DFT code, 3 runs (66 to 146 atoms): 40 to 184 s each on 16 vCPUs (AMD EPYC)."]}